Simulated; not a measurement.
{"series": "Light impurities in TiC, at Ti vacancies", "what_changes": "the guest", "about": "These values are gathered from the members' own records, and the series may have further members that aren't given here. A pair of members is compared in the methods that have both. The methods disagree on it if two put it in opposite orders, each by more than any stated margin, and it's otherwise too close to tell if one is within that margin. Signs are counted likewise. A percentage is null where the mean size is within the margin. Agreement between methods doesn't show that they're right.", "quantities": [{"quantity": "the static solution energy from the guest's element, with the removed atom going to its own pure element, in eV", "methods_and_checks": ["Calculated in VASP, in an ideal crystal, at r²SCAN's structures, which began from learned potentials' searches. The other methods are single points. We found no sound measurement for this sort of guest and host, so these values are unchecked."], "members": [{"member": "H", "note": "The guest's element is taken as H₂ gas. That vacancy isn't a plain one: when alone a host atom leaves its site, and with the guest a host atom leaves its site.", "r²SCAN": 5.66, "r²SCAN+rVV10": 5.81, "PBEsol": 4.92, "RPBE": 4.76}, {"member": "He", "note": "The guest's element is taken as He gas. That vacancy isn't a plain one: when alone a host atom leaves its site, and with the guest a host atom leaves its site.", "r²SCAN": 8.15, "r²SCAN+rVV10": 8.35, "PBEsol": 7.38, "RPBE": 7.07}, {"member": "B", "note": "The guest's element is taken as α-rhombohedral B. That vacancy isn't a plain one: when alone a host atom leaves its site, and with the guest a host atom leaves its site.", "r²SCAN": 5.39, "r²SCAN+rVV10": 5.5, "PBEsol": 4.93, "RPBE": 4.63}, {"member": "N", "note": "The guest's element is taken as N₂ gas. In the lowest interstitial at least one of the host's atoms has left its own site, which may take a high barrier. The values assume that such an atom stays near, though it may go off altogether and leave the guest with a vacancy. By the quicker settings, the guest in the undisturbed crystal lies about 2.7 eV higher, and would have a higher solution energy, a stronger binding to vacancies and perhaps a lower barrier, by up to that much. That vacancy isn't a plain one: when alone a host atom leaves its site, and with the guest a host atom leaves its site. Its own record lists a doubt.", "r²SCAN": 4.21, "r²SCAN+rVV10": 4.21, "PBEsol": 3.63, "RPBE": 3.93}, {"member": "O", "note": "The guest's element is taken as O₂ gas. That vacancy isn't a plain one: when alone a host atom leaves its site, and with the guest a host atom leaves its site.", "r²SCAN": 1.37, "r²SCAN+rVV10": 1.39, "PBEsol": 0.96, "RPBE": 1.19}, {"member": "F", "note": "The guest's element is taken as F₂ gas. That vacancy isn't a plain one: when alone a host atom leaves its site, and with the guest a host atom leaves its site.", "r²SCAN": 1.69, "r²SCAN+rVV10": 1.76, "PBEsol": 1.48, "RPBE": 1.44}, {"member": "P", "note": "The guest's element is taken as P₂ gas, which is not its standard state. In the lowest interstitial at least one of the host's atoms has left its own site, which may take a high barrier. The values assume that such an atom stays near, though it may go off altogether and leave the guest with a vacancy. By the quicker settings, the guest in the undisturbed crystal lies about 0.7 eV higher, and would have a higher solution energy, a stronger binding to vacancies and perhaps a lower barrier, by up to that much. That vacancy isn't a plain one: when alone a host atom leaves its site, and with the guest a host atom leaves its site. Its own record lists a doubt.", "r²SCAN": 4.17, "r²SCAN+rVV10": 4.1, "PBEsol": 3.51, "RPBE": 3.9}, {"member": "S", "note": "The guest's element is taken as S₂ gas, which is not its standard state. In the lowest interstitial at least one of the host's atoms has left its own site, which may take a high barrier. The values assume that such an atom stays near, though it may go off altogether and leave the guest with a vacancy. By the quicker settings, the guest in the undisturbed crystal lies about 3.9 eV higher, and would have a higher solution energy, a stronger binding to vacancies and perhaps a lower barrier, by up to that much. That vacancy isn't a plain one: when alone a host atom leaves its site, and with the guest a host atom leaves its site. Its own record lists a doubt.", "r²SCAN": 5.26, "r²SCAN+rVV10": 5.2, "PBEsol": 4.39, "RPBE": 4.74}, {"member": "Cl", "note": "The guest's element is taken as Cl₂ gas. In the lowest interstitial at least one of the host's atoms has left its own site, which may take a high barrier. The values assume that such an atom stays near, though it may go off altogether and leave the guest with a vacancy. That vacancy isn't a plain one: when alone a host atom leaves its site, and with the guest a host atom leaves its site. Its own record lists a doubt.", "r²SCAN": 5.96, "r²SCAN+rVV10": 5.92, "PBEsol": 5.26, "RPBE": 5.58}, {"member": "Ar", "note": "The guest's element is taken as Ar gas. In the lowest interstitial at least one of the host's atoms has left its own site, which may take a high barrier. The values assume that such an atom stays near, though it may go off altogether and leave the guest with a vacancy. That vacancy isn't a plain one: when alone a host atom leaves its site, and with the guest a host atom leaves its site. Its own record lists a doubt.", "r²SCAN": 11.23, "r²SCAN+rVV10": 11.2, "PBEsol": 10.72, "RPBE": 10.96}, {"member": "Br", "note": "The guest's element is taken as Br₂ gas, which is not its standard state. In the lowest interstitial at least one of the host's atoms has left its own site, which may take a high barrier. The values assume that such an atom stays near, though it may go off altogether and leave the guest with a vacancy. That vacancy isn't a plain one: when alone a host atom leaves its site, and with the guest a host atom leaves its site. Its own record lists a doubt.", "r²SCAN": 8.11, "r²SCAN+rVV10": 8.04, "PBEsol": 7.62, "RPBE": 7.88}, {"member": "I", "note": "The guest's element is taken as I₂ gas, which is not its standard state. In the lowest interstitial at least one of the host's atoms has left its own site, which may take a high barrier. The values assume that such an atom stays near, though it may go off altogether and leave the guest with a vacancy. That vacancy isn't a plain one: when alone a host atom leaves its site. Its own record lists a doubt.", "r²SCAN": 10.32, "r²SCAN+rVV10": 10.08, "PBEsol": 9.39, "RPBE": 9.9}], "agreement": {"margin": 0.03, "all methods": {"on_each_member's_sign": {"agree": 12, "disagree": 0}, "on_each_pair's_order": {"agree": 61, "disagree": 2, "too_close_to_tell": 3}}, "r²SCAN+rVV10 against r²SCAN": {"on_each_member's_sign": {"agree": 12, "disagree": 0}, "on_each_pair's_order": {"agree": 66, "disagree": 0}, "mean_difference": 0.00333, "mean_absolute_difference_as_percent_of_the_mean_size": 1.5, "mean_absolute_difference_in_changes_between_members_as_percent_of_their_mean_size": 3.8}, "PBEsol against r²SCAN": {"on_each_member's_sign": {"agree": 12, "disagree": 0}, "on_each_pair's_order": {"agree": 64, "disagree": 1, "too_close_to_tell": 1}, "mean_difference": -0.611, "mean_absolute_difference_as_percent_of_the_mean_size": 10.2, "mean_absolute_difference_in_changes_between_members_as_percent_of_their_mean_size": 6.8}, "RPBE against r²SCAN": {"on_each_member's_sign": {"agree": 12, "disagree": 0}, "on_each_pair's_order": {"agree": 62, "disagree": 2, "too_close_to_tell": 2}, "mean_difference": -0.462, "mean_absolute_difference_as_percent_of_the_mean_size": 7.7, "mean_absolute_difference_in_changes_between_members_as_percent_of_their_mean_size": 9.0}}}, {"quantity": "the static binding energy of an interstitial guest to the vacancy, positive where they attract, in eV", "methods_and_checks": ["Calculated in VASP, in an ideal crystal, at r²SCAN's structures, which began from learned potentials' searches. The other methods are single points. We found no sound measurement for this sort of guest and host, so these values are unchecked."], "members": [{"member": "H", "note": "That vacancy isn't a plain one: when alone a host atom leaves its site, and with the guest a host atom leaves its site.", "r²SCAN": 1.79, "r²SCAN+rVV10": 1.82, "PBEsol": 1.69, "RPBE": 1.63}, {"member": "He", "note": "That vacancy isn't a plain one: when alone a host atom leaves its site, and with the guest a host atom leaves its site.", "r²SCAN": 3.26, "r²SCAN+rVV10": 3.37, "PBEsol": 2.91, "RPBE": 2.83}, {"member": "B", "note": "That vacancy isn't a plain one: when alone a host atom leaves its site, and with the guest a host atom leaves its site.", "r²SCAN": 3.07, "r²SCAN+rVV10": 3.18, "PBEsol": 2.59, "RPBE": 2.45}, {"member": "N", "note": "In the lowest interstitial at least one of the host's atoms has left its own site, which may take a high barrier. The values assume that such an atom stays near, though it may go off altogether and leave the guest with a vacancy. By the quicker settings, the guest in the undisturbed crystal lies about 2.7 eV higher, and would have a higher solution energy, a stronger binding to vacancies and perhaps a lower barrier, by up to that much. That vacancy isn't a plain one: when alone a host atom leaves its site, and with the guest a host atom leaves its site. Its own record lists a doubt.", "r²SCAN": 3.42, "r²SCAN+rVV10": 3.52, "PBEsol": 2.86, "RPBE": 2.81}, {"member": "O", "note": "That vacancy isn't a plain one: when alone a host atom leaves its site, and with the guest a host atom leaves its site.", "r²SCAN": 3.98, "r²SCAN+rVV10": 4.1, "PBEsol": 3.55, "RPBE": 3.37}, {"member": "F", "note": "That vacancy isn't a plain one: when alone a host atom leaves its site, and with the guest a host atom leaves its site.", "r²SCAN": 3.91, "r²SCAN+rVV10": 4.04, "PBEsol": 3.51, "RPBE": 3.31}, {"member": "P", "note": "In the lowest interstitial at least one of the host's atoms has left its own site, which may take a high barrier. The values assume that such an atom stays near, though it may go off altogether and leave the guest with a vacancy. By the quicker settings, the guest in the undisturbed crystal lies about 0.7 eV higher, and would have a higher solution energy, a stronger binding to vacancies and perhaps a lower barrier, by up to that much. That vacancy isn't a plain one: when alone a host atom leaves its site, and with the guest a host atom leaves its site. Its own record lists a doubt.", "r²SCAN": 5.57, "r²SCAN+rVV10": 5.73, "PBEsol": 4.94, "RPBE": 4.62}, {"member": "S", "note": "In the lowest interstitial at least one of the host's atoms has left its own site, which may take a high barrier. The values assume that such an atom stays near, though it may go off altogether and leave the guest with a vacancy. By the quicker settings, the guest in the undisturbed crystal lies about 3.9 eV higher, and would have a higher solution energy, a stronger binding to vacancies and perhaps a lower barrier, by up to that much. That vacancy isn't a plain one: when alone a host atom leaves its site, and with the guest a host atom leaves its site. Its own record lists a doubt.", "r²SCAN": 3.71, "r²SCAN+rVV10": 3.84, "PBEsol": 3.32, "RPBE": 3.14}, {"member": "Cl", "note": "In the lowest interstitial at least one of the host's atoms has left its own site, which may take a high barrier. The values assume that such an atom stays near, though it may go off altogether and leave the guest with a vacancy. That vacancy isn't a plain one: when alone a host atom leaves its site, and with the guest a host atom leaves its site. Its own record lists a doubt.", "r²SCAN": 4.23, "r²SCAN+rVV10": 4.38, "PBEsol": 3.86, "RPBE": 3.63}, {"member": "Ar", "note": "In the lowest interstitial at least one of the host's atoms has left its own site, which may take a high barrier. The values assume that such an atom stays near, though it may go off altogether and leave the guest with a vacancy. That vacancy isn't a plain one: when alone a host atom leaves its site, and with the guest a host atom leaves its site. Its own record lists a doubt.", "r²SCAN": 4.66, "r²SCAN+rVV10": 4.83, "PBEsol": 3.92, "RPBE": 3.74}, {"member": "Br", "note": "In the lowest interstitial at least one of the host's atoms has left its own site, which may take a high barrier. The values assume that such an atom stays near, though it may go off altogether and leave the guest with a vacancy. That vacancy isn't a plain one: when alone a host atom leaves its site, and with the guest a host atom leaves its site. Its own record lists a doubt.", "r²SCAN": 4.27, "r²SCAN+rVV10": 4.46, "PBEsol": 3.53, "RPBE": 3.4}, {"member": "I", "note": "In the lowest interstitial at least one of the host's atoms has left its own site, which may take a high barrier. The values assume that such an atom stays near, though it may go off altogether and leave the guest with a vacancy. That vacancy isn't a plain one: when alone a host atom leaves its site. Its own record lists a doubt.", "r²SCAN": 5.93, "r²SCAN+rVV10": 6.26, "PBEsol": 5.26, "RPBE": 4.84}], "agreement": {"margin": 0.03, "all methods": {"on_each_member's_sign": {"agree": 12, "disagree": 0}, "on_each_pair's_order": {"agree": 62, "disagree": 2, "too_close_to_tell": 2}}, "r²SCAN+rVV10 against r²SCAN": {"on_each_member's_sign": {"agree": 12, "disagree": 0}, "on_each_pair's_order": {"agree": 66, "disagree": 0}, "mean_difference": 0.144, "mean_absolute_difference_as_percent_of_the_mean_size": 3.6, "mean_absolute_difference_in_changes_between_members_as_percent_of_their_mean_size": 5.8}, "PBEsol against r²SCAN": {"on_each_member's_sign": {"agree": 12, "disagree": 0}, "on_each_pair's_order": {"agree": 62, "disagree": 2, "too_close_to_tell": 2}, "mean_difference": -0.488, "mean_absolute_difference_as_percent_of_the_mean_size": 12.3, "mean_absolute_difference_in_changes_between_members_as_percent_of_their_mean_size": 17.2}, "RPBE against r²SCAN": {"on_each_member's_sign": {"agree": 12, "disagree": 0}, "on_each_pair's_order": {"agree": 63, "disagree": 1, "too_close_to_tell": 2}, "mean_difference": -0.669, "mean_absolute_difference_as_percent_of_the_mean_size": 16.8, "mean_absolute_difference_in_changes_between_members_as_percent_of_their_mean_size": 22.4}}}]}